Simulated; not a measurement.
{"property": "nucleation of a metal on a surface: a small cluster, flat against heaped", "metal": "Al", "atoms": 4, "substrate": "Ti(0001)", "series": ["Al clusters on Ti(0001), by the number of atoms", "Clusters of 4 atoms on Ti(0001), by the metal", "Clusters of 4 Al atoms, by the substrate"], "slab": "The slab was cut from the bulk crystal, and its lowest 32 atoms are held. Its cell has 64 atoms.", "method": "Plane-wave PAW DFT, with a dipole correction, a 3×3 k-mesh and 0.15 eV of Gaussian smearing, from which the energies are extrapolated to none. PBEsol (cutoff 420 eV) chose the structures. r²SCAN+rVV10 (450 eV) and RPBE (420 eV) relaxed those again wherever they give a value, with no wider search. Each of these has its own lattice constant, with r²SCAN+rVV10's c/a. In the DFT code each final energy had a search for lower electronic states with collinear spins, which doesn't try every magnetic order. There is no spin–orbit, zero-point or thermal term, and no vibrations were calculated. The free atom is in each method's lowest state, which needn't be the real atom's.", "search": "The learned potentials PET-MAD-S v1.6.0 and PET-OMat-S v1.0.0 (with D3) relaxed 216 random, grown and altered starts, and any that split or came within 4.3 Å of its periodic image was dropped. PBEsol at 420 eV on a 2×2 k-mesh shifted off Γ began to relax 10 of their low structures, and went on with 6, of which 3 had the full settings. A potential also chose some of the relaxations' steps, but every structure here ends on DFT's own forces (at most 0.06 eV/Å, or 0.08 in the other relaxed methods).", "definitions": "A cluster is heaped if an atom sits on top of others, or stands over 1.2 Å above one and clearly further from the slab, so an upright one counts. Any other is called flat, and can be tilted, puckered or even three-dimensional. Either may be a saddle. One under which a bond of the slab has parted counts apart, as reacted. Reactions, alloying and defects weren't searched for. But for their difference, the energies are of the lower of flat and heaped, and a positive binding is a gain.", "known_errors": "This method missed our own marks against measurements. In r²SCAN+rVV10, dimers' binding on metals had a median error of 47% (0.09 eV; always guessing the measured median gives 34%), too strong in 6 of 14, with the right sign in 10 of 11 changes over 0.1 eV. Lone atoms' binding, nearly all on metals, had a median error of 26% (0.53 eV; always guessing the measured median gives 15%), too strong in 21 of 26, with the right sign in 48 of 62 changes over 0.1 eV. Whether the flat cluster of six is the lower gave the observed wetting in 50 of 59 pairs, and wrongly said 'wets' in 9 and 'does not wet' in 0, while guessing that metals alone are wetted gets 50. No nitride, silica or passivated face was among these. A search of twice the effort from another seed, on 25 random pairs of this sort, ended over 0.1 eV lower for 8 of 129 structures and as much higher for 1 (by at most 1.2 eV, or 11% of that one's binding against free atoms). It found 6 forms that the first hadn't, and missed 3. With a denser mesh (and a metal one layer thicker) or a wider sheet, the binding per atom of 12 clusters of four against free atoms moved by at most 0.09 eV (2%). Heaped less flat moved by at most 0.11 eV (10% of its mean size), but for one case whose new search missed the lowest heap, by 2.0 eV.", "doubts": ["Some of these results are doubtful; see the notes after them."], "energies_eV": {"binding per atom, against lone adatoms": {"PBEsol": 0.24, "r²SCAN+rVV10": 0.34, "RPBE": 0.21}, "binding of the last atom, against a lone adatom": {"PBEsol": 0.35, "r²SCAN+rVV10": 0.56, "RPBE": 0.31}, "energy per atom over the bulk metal": {"PBEsol": -0.36, "r²SCAN+rVV10": -0.26, "RPBE": -0.31}, "binding per atom, against free atoms": {"PBEsol": 4.17, "r²SCAN+rVV10": 4.0, "RPBE": 3.47}, "binding against two clusters, of 2 and 2 atoms": {"PBEsol": 0.44, "r²SCAN+rVV10": 0.69, "RPBE": 0.51}}, "agreement_on_the_sign": {"binding per atom, against lone adatoms": "all 3 methods agree"}, "forms_not_found": {"heaped": "Of the heaped structures that PBEsol followed, 2 became flat."}, "structures_in_PBEsol": {"surface_cell_ang": [[11.6, 0.0], [5.8, 10.05]], "flat": {"shape": "planar", "raised_atoms": 0, "distances_between_neighbours_ang": [2.69, 2.79, 2.8, 2.88], "each_atom's_nearest_in_the_slab_ang": ["Ti 2.62, Ti 2.65, Ti 2.98", "Ti 2.71, Ti 2.71, Ti 3.02, Ti 3.02", "Ti 2.59, Ti 2.70, Ti 2.95, Ti 2.97", "Ti 2.60, Ti 2.69, Ti 2.94, Ti 2.98"], "heights_over_the_clean_slab's_highest_atom_but_H_ang": [1.97, 2.07, 2.0, 2.01], "largest_move_of_a_slab_atom_but_H_ang": 0.32, "atoms'_Hirshfeld_moments_muB": [0.0, 0.0, 0.0, 0.0], "moment_of_the_cell_muB": 12.4, "work_function_eV": 4.32, "binding_within_the_cluster_lifted_off_and_frozen_eV": 5.83, "binding_of_that_frozen_cluster_to_the_slab_eV": 10.84, "distance_to_its_periodic_image_ang": 6.7, "atoms_from_its_middle_ang": ["Al -3.21 0.03 -0.04", "Al -0.53 -0.04 0.06", "Al 1.85 1.45 -0.01", "Al 1.89 -1.43 -0.01"], "nearest_slab_atoms_ang": ["Ti 2.55 2.54 -2.26", "Ti 2.53 -2.59 -2.24", "Ti -1.86 0.00 -2.29", "Ti -4.87 -0.03 -2.10", "Ti 1.05 -0.02 -2.13", "Ti 3.77 0.00 -1.76", "Ti -0.34 2.37 -1.76", "Ti -3.31 2.34 -1.92", "Ti -0.30 -2.43 -1.76", "Ti -3.28 -2.42 -1.89"]}}, "lone_adatom": {"binding_against_the_free_atom_eV": {"PBEsol": 3.92, "r²SCAN+rVV10": 3.66, "RPBE": 3.26}, "in_PBEsol": {"each_atom's_nearest_in_the_slab_ang": ["Ti 2.60, Ti 2.67, Ti 2.67"], "heights_over_the_clean_slab's_highest_atom_but_H_ang": [1.96], "largest_move_of_a_slab_atom_but_H_ang": 0.18, "atoms'_Hirshfeld_moments_muB": [0.0], "moment_of_the_cell_muB": 14.7, "work_function_eV": 4.37}}, "free_atom's_unpaired_electrons": {"PBEsol": 1.0, "r²SCAN+rVV10": 1.0, "RPBE": 1.0}, "bulk_metal_cohesive_energy_eV": {"PBEsol": 3.81, "r²SCAN+rVV10": 3.74, "RPBE": 3.16}, "clean_slab_in_PBEsol": {"work_function_eV": 4.47}, "other_runs": "Those of the lone adatom, the clean slab and the other references are in this pair's record of two atoms, and each smaller cluster's in its own.", "notes_on_the_results": {"doubts": ["With 4 Al a learned potential gave a lower structure that came too near its periodic image, such as an endless chain, so a larger cell may hold a lower and longer shape.", "The program questioned the state or energy of the lone adatom in PBEsol (unconfirmed_state), the flat cluster of 3 in PBEsol (unconfirmed_state), the flat cluster in PBEsol (unconfirmed_state) and the clean slab in PBEsol (unconfirmed_state).", "The clean slab is magnetic in PBEsol, r²SCAN+rVV10 and RPBE, which may be an artefact, and the energies there include whatever of that magnetism the metal quenches."]}, "run_times": ["search for a cluster's structures on the learned potential PET-MAD-S v1.6.0 (68 atoms): 351 s on 8 vCPUs (AMD EPYC).", "search for a cluster's structures on the learned potential PET-OMat-S v1.0.0 (68 atoms): 206 s on 8 vCPUs (AMD EPYC).", "PBEsol points of a first look at a cluster (first steps chosen on PET-MAD-S v1.6.0, corrected to them), in the DFT code, 5 runs (68 atoms): 161 to 1,859 s each on 8 vCPUs (AMD EPYC, Intel Xeon).", "PBEsol points of a first look at a cluster (first steps chosen on PET-OMat-S v1.0.0, corrected to them), in the DFT code, 5 runs (68 atoms): 163 to 1,116 s each on 8 vCPUs (AMD EPYC, Intel Xeon).", "PBEsol points that relax a cluster (first steps chosen on PET-OMat-S v1.0.0, corrected to them), in the DFT code, 2 runs (68 atoms): 436 to 1,708 s each on 8 vCPUs (AMD EPYC 9755, Intel Xeon).", "PBEsol points that relax a cluster (first steps chosen on PET-MAD-S v1.6.0, corrected to them), in the DFT code, 3 runs (68 atoms): 136 to 345 s each on 8 vCPUs (AMD EPYC).", "PBEsol points that relax a cluster, with the search for lower states (first steps chosen on PET-OMat-S v1.0.0, corrected to them), in the DFT code, 2 runs (68 atoms): 1,295 to 1,721 s each on 16 vCPUs (AMD EPYC).", "PBEsol points that relax a cluster, with the search for lower states (first steps chosen on PET-MAD-S v1.6.0, corrected to them), in the DFT code (68 atoms): 1,702 s on 16 vCPUs (AMD EPYC).", "r²SCAN+rVV10 points that relax a cluster, with the search for lower states (first steps chosen on PET-OMat-S v1.0.0, corrected to them), in the DFT code (68 atoms): 1,935 s on 16 vCPUs (Intel Xeon).", "RPBE points that relax a cluster, with the search for lower states (first steps chosen on PET-OMat-S v1.0.0, corrected to them), in the DFT code (68 atoms): 1,015 s on 16 vCPUs (AMD EPYC 9755).", "PBEsol single points of a cluster lifted off its slab, with the search for lower states, in the DFT code (4 atoms): 31 s on 8 vCPUs (AMD EPYC 9755)."]}